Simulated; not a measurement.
{"material": "amorphous Si₇₀Ta₂₄Sc₆ oxide", "family": "silicate, aluminate and oxynitride glasses", "design": {"Al": 0, "Mg": 0, "Sr": 0, "La": 0, "Y": 0, "Sc": 6, "Ta": 24, "Ti": 0, "nitrogen": 0}, "nominal_atomic_percent": {"Si": 22.65, "Ta": 7.77, "Sc": 1.94, "O": 67.64}, "method": "One small cell of this glass, which a learned potential quenched from the melt. r²SCAN in the DFT code relaxed the atoms without spin, in a cell whose volume the potential had set, and HSE06 was run on the result. A gap lies between a cell's highest filled and lowest empty levels at Γ, so tail and defect states count. The formation energy is from the elements' crystals and O₂ and N₂ molecules, with no correction. The quench is many orders of magnitude faster than any real melt's, and the glass has no hydrogen or pores, so a deposited film may be denser or lighter. This composition may crystallise or unmix when it is really melted.", "check_against_measurements": "None of these values has been checked against measurements.", "atoms_in_the_cell": {"O": 55, "Sc": 1, "Si": 18, "Ta": 7}, "shows_crystalline_order": false, "formation_energy_ev_per_atom": -2.946, "r2scan_gap_ev": 3.882, "hse06_gap_ev": 5.034, "relaxation": {"converged": true, "steps": 10, "energy_change_ev": -0.249, "largest_force_left_ev_per_angstrom": 0.055}, "structure_from_the_learned_potential": {"cubic_cell_side_angstrom": 10.82, "positions_angstrom": {"O": [[5.231, 5.926, 1.619], [6.796, 5.881, 6.372], [2.743, 10.148, 9.144], [1.83, 9.856, 5.592], [9.493, 2.521, 8.213], [4.397, 6.351, 5.379], [7.52, 1.443, 9.605], [3.198, 0.939, 4.258], [10.149, 8.149, 8.227], [6.334, 2.118, 4.661], [7.677, 6.871, 1.843], [0.713, 0.962, 8.986], [1.594, 8.398, 3.417], [3.041, 0.52, 0.81], [3.096, 5.194, 10.395], [6.165, 10.011, 3.15], [1.269, 6.095, 1.16], [5.246, 9.461, 8.522], [10.464, 3.398, 2.212], [7.276, 4.235, 1.789], [7.864, 6.895, 8.506], [7.26, 3.954, 8.624], [8.384, 9.403, 1.826], [8.422, 0.587, 4.984], [2.581, 6.933, 7.355], [0.996, 2.763, 7.043], [10.228, 7.626, 2.07], [4.201, 9.389, 4.765], [3.161, 7.881, 0.851], [5.247, 2.535, 2.301], [10.35, 9.752, 4.508], [7.23, 1.785, 7.083], [4.626, 5.236, 7.708], [6.417, 7.993, 4.836], [5.585, 6.608, 9.722], [6.275, 10.493, 5.791], [0.093, 5.248, 7.017], [10.653, 1.53, 4.097], [6.309, 10.248, 0.521], [0.886, 6.237, 9.395], [4.933, 0.96, 9.051], [2.5, 4.659, 6.085], [10.42, 0.596, 6.621], [0.253, 3.997, 4.757], [0.879, 9.361, 0.435], [0.492, 1.388, 0.727], [9.025, 7.843, 10.62], [6.456, 5.571, 3.841], [7.956, 9.56, 8.942], [7.66, 1.097, 2.091], [8.6, 3.258, 3.946], [2.217, 3.036, 1.965], [0.496, 7.616, 5.761], [0.78, 3.858, 10.688], [3.7, 0.218, 6.823]], "Sc": [[3.488, 1.66, 2.43]], "Si": [[0.004, 1.692, 7.754], [7.135, 10.388, 1.931], [3.528, 5.792, 6.642], [8.816, 7.915, 1.382], [5.995, 6.455, 5.101], [6.72, 5.66, 2.257], [3.236, 10.583, 5.332], [8.742, 8.136, 9.064], [7.057, 1.085, 5.657], [10.005, 0.406, 5.067], [4.051, 10.591, 8.319], [1.453, 5.302, 10.568], [0.852, 8.86, 4.815], [0.815, 2.902, 1.211], [5.792, 9.459, 4.636], [7.9, 2.452, 8.398], [0.969, 4.128, 6.192], [10.19, 3.069, 3.759]], "Ta": [[6.467, 10.653, 9.528], [0.661, 6.937, 7.574], [6.479, 5.619, 8.216], [4.251, 6.528, 0.18], [1.239, 7.933, 1.638], [1.604, 0.144, 10.524], [7.006, 2.66, 2.905]]}}, "structure_relaxed_by_dft": {"cubic_cell_side_angstrom": 10.82, "positions_angstrom": {"O": [[5.355, 5.995, 1.648], [6.783, 6.033, 6.426], [2.779, 10.28, 9.123], [1.835, 9.964, 5.643], [9.494, 2.577, 8.139], [4.386, 6.322, 5.371], [7.595, 1.373, 9.522], [3.206, 0.964, 4.194], [10.113, 8.012, 8.268], [6.281, 2.005, 4.594], [7.793, 6.888, 1.994], [0.683, 0.992, 8.964], [1.683, 8.418, 3.474], [3.034, 0.663, 0.749], [3.079, 5.147, 10.573], [6.061, 10.046, 3.104], [1.222, 6.149, 1.23], [5.255, 9.526, 8.442], [10.348, 3.365, 2.215], [7.358, 4.253, 1.828], [7.878, 6.71, 8.702], [7.192, 3.871, 8.536], [8.328, 9.449, 1.843], [8.419, 0.514, 4.857], [2.614, 6.812, 7.378], [0.98, 2.708, 6.948], [10.289, 7.823, 2.154], [4.153, 9.404, 4.801], [3.208, 7.856, 0.842], [5.217, 2.7, 2.313], [10.403, 9.743, 4.49], [7.269, 1.691, 7.012], [4.644, 5.105, 7.637], [6.356, 7.974, 4.684], [5.455, 6.576, 9.634], [6.293, 10.422, 5.751], [0.156, 5.213, 7.004], [10.669, 1.553, 4.143], [6.241, 10.227, 0.489], [0.963, 6.238, 9.428], [5.002, 1.001, 9.066], [2.52, 4.584, 6.004], [10.323, 0.571, 6.625], [0.231, 4.037, 4.706], [0.972, 9.375, 0.464], [0.494, 1.411, 0.703], [9.077, 7.819, 10.701], [6.482, 5.501, 3.901], [7.908, 9.401, 8.979], [7.571, 1.125, 2.02], [8.553, 3.202, 4.038], [2.121, 3.093, 2.012], [0.588, 7.676, 5.832], [0.704, 3.906, 10.738], [3.767, 0.355, 6.785]], "Sc": [[3.465, 1.774, 2.414]], "Si": [[10.802, 1.68, 7.715], [7.056, 10.411, 1.896], [3.531, 5.698, 6.61], [8.852, 7.978, 1.46], [5.973, 6.467, 5.091], [6.816, 5.666, 2.323], [3.253, 10.674, 5.326], [8.739, 8.02, 9.134], [7.07, 1.009, 5.576], [10.004, 0.392, 5.046], [4.09, 10.695, 8.288], [1.425, 5.326, 10.658], [0.919, 8.912, 4.858], [0.734, 2.916, 1.237], [5.733, 9.456, 4.585], [7.909, 2.403, 8.311], [0.984, 4.079, 6.12], [10.128, 3.058, 3.782]], "Ta": [[6.494, 10.625, 9.495], [0.692, 6.872, 7.589], [6.443, 5.563, 8.211], [4.276, 6.478, 0.232], [1.298, 7.981, 1.691], [1.614, 0.19, 10.517], [6.963, 2.664, 2.907]]}}, "run_times": ["a learned potential's quench at 7 K/ps in LAMMPS, 4 melts to a run, 4 runs (399 to 402 atoms): 4,258 to 4,315 s each on 4 vCPUs (AMD EPYC).", "a learned potential's quench of 6 small cells in LAMMPS (80 atoms): 167 s on 4 vCPUs (AMD EPYC).", "r²SCAN relaxation, 6 runs (80 to 81 atoms): 61 to 147 s each on 16 vCPUs (AMD EPYC, Intel Xeon).", "r²SCAN single point, 6 runs (80 to 81 atoms): 7 to 14 s each on 16 vCPUs (AMD EPYC, Intel Xeon).", "HSE06 single point, 6 runs (80 to 81 atoms): 20 to 25 s each on 16 vCPUs (AMD EPYC, Intel Xeon)."]}